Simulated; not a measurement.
{"film": "amorphous Al–Sn–Zn oxide (Al:Sn:Zn = 1:2:4)", "defect": "one H in an oxygen vacancy", "series": "Single H atoms in oxygen vacancies in amorphous Al–Sn–Zn oxide (Al:Sn:Zn = 1:2:4), from site to site", "method": "Plane-wave PAW DFT in our DFT code, at the one k-point (¼, ¼, ¼) and at the film's own fixed lattice. r²SCAN found the structures, with the middle of a smooth cutoff at 330 eV in the searches and then at 540 eV. HSE06, DD-PBE0 and HISS are single points at those structures, at 510 eV. DD-PBE0 has 1/ε∞ = 0.287 of exact exchange, by the film's calculated ε∞, and HISS is a double range-separated hybrid. An even number of electrons was relaxed without spin, and then tested for a lower magnetic state in r²SCAN, but in the hybrids only at saddles with a narrow gap. \"HSE06, relaxed\" is no single point, but has each structure converged again in HSE06. At each charge DFT relaxed starting structures about the site, and for a full shell that stayed there a learned potential proposed more. The lowest form at the site was taken, which needn't be the lowest in the cell. Where hops were searched, it then settled, step by step, into any lower minimum that it reaches with its electrons kept, either over less than 0.2 eV or, if that minimum is no hop away, by a way no higher than its lowest hop. Values are for the settled form unless they say otherwise. Only forms with the H on metal were searched, and a hydroxyl beside trapped electrons may lie lower, as one did by 1.1 eV in r²SCAN in a cell of amorphous SnO₂. Further electrons count as the defect's if a metal within 4.2 Å of the H has a good share of them, so their trap may be a new bond beside it. Some starts at −1 moved metals, an O or the H by 1 to 3 Å to make room for one, and how fast such a form arises is unknown. The learned potential followed up only the first round of those starts, and only where that gave a new or lower form. A hop moves an O or H by over 1.5 Å to another site, or changes what an H is bonded to. It keeps any trapped electrons at every minimum and saddle on its way, and in r²SCAN has a barrier back of at least 0.15 eV. Its barrier is r²SCAN's highest saddle over the start, with no zero-point energy or correction for images. Where it has several, those within 0.1 eV of that one were tested too, and some lower ones, as where its prefactor is large. Its rate adds the waiting time over any of them that lengthens the wait by a quarter or more in some method. An untested one may still be the slowest. A rate is along that one way, and counts no time in any minimum but the start. A hop's end may fall further. A single hop may be undone, so these aren't the activation energies of diffusion. Climbing-image nudged elastic bands (NEBs) ran towards the likeliest neighbouring minima. A saddle was sought at each hump, and any that converged was relaxed down both sides, until saddles, or NEBs with no hump, joined the two ends, or a few rounds had run. The lowest hops found are given, with each sort of end in turn. Rates are from harmonic transition-state theory with quantum modes and no thermal expansion, times Skodje and Truhlar's tunnelling factor for a parabolic barrier. A prefactor is one saddle's rate divided by exp(−barrier/kT), so it includes the zero-point energy, which the barrier leaves out. Every method's rate has r²SCAN's prefactor, in which any other mode within 15 cm⁻¹ of zero counts as 15. The modes are the whole cell's, at the lower cutoff. Structures and charges are r²SCAN's. A metal counts as bonded to O and to H within 2.35 and 2.2 Å for Al, 2.6 and 2.35 Å for Sn and 2.5 and 2.25 Å for Zn. A bond to O is broken or made if it passes that by 0.15 Å on both sides. Coordinates are in Å from the O, the vacant site, the H or the middle of two H.", "film's_making": "The film is modelled by 6 cubic and periodic cells of 165 atoms, with no surface and no hydrogen of their own. They're fully oxidised (Al at +3, Sn at +4, Zn at +2), so no cation dopes them, and they have no carriers. A learned potential cooled each from a melt, at 30 K/ps from 1,900 to 700 K, at no pressure. Its cations began mixed at random, and cells so small can't show whether they would separate. r²SCAN relaxed the cells to zero pressure, though a cube keeps a shear stress, mostly of 1 to 2 GPa, and aged them: it put a vacancy (neutral, and +2) or a proton at each O, or a hydride beside each metal atom, relaxed, undid that and relaxed again, and kept forms that were over 0.04 eV lower with no O–O or metal–metal bond. A wider search can still find lower ones. A sputtered or ALD film isn't made so, and its structure may differ.", "known_errors": "A random sample of defects was repeated, across some tens of amorphous oxides of In or Sn with various other cations. At the same structures, 55 r²SCAN barriers differed in VASP by 0.04 eV (root mean square; 5% of their mean). Against the RPA at the same structures, 227 barriers differed by 14% of their mean in r²SCAN, 8% in HSE06, 7% in DD-PBE0 and 18% in HISS (root mean squares). On average r²SCAN's were 7% lower, and HISS's 7% higher. The following tests are of the same methods in amorphous In–Ga–Zn oxides, and not in this film. At 34 sites r²SCAN's search was repeated with twice the effort and another seed. Of their 50 lowest barriers, 37 stayed within 0.05 eV. The rest moved by a median of 24%, and three several-fold, mostly as the defect began in another form. At the full cutoff and with opposite finite differences, 12 hops' r²SCAN prefactors moved by 0.08 of a decade (root mean square; 20%), but the harmonic approximation itself wasn't tested. Converged again in cells eight times as large, in r²SCAN at the lower cutoff, 61 barriers moved by 0.10 eV (root mean square; 12% of their mean), and most where the defect rearranges the film widely. Nine more had saddles whose filled level lay over r²SCAN's conduction edge or within 0.3 eV of it, and at least four of those ionised. Even with their electrons kept at the defect, the nine fell by 25% on average (17% in HSE06 at those structures), and two by over 75%.", "lab_check": "Nothing that this method gives for defects in this film has been checked against measurements. Against six measured amorphous oxides with Sn or Mg, HSE06's gaps were on average 31% too narrow, and HISS's and DD-PBE0's 12 and 15% off (root mean squares). What follows is of the same method in oxides of In, Ga and Zn alone. We found no measured barrier or rate that is known to be this defect's, so these values are unchecked. Models of films' anneals and transistors' drift that were built on like calculations have missed their tests against measurements.", "cell": {"atoms": "Al10 Sn20 Zn40 O95", "side_Å": 12.59, "film's_density_g/cm³": 5.56}, "site": "cell 4, site 122 (SnZn2), an O that was chosen at random, apart from its cell's others", "charges": [{"charge": "+1", "start": {"vacant_O_site_in_the_perfect_film": {"its_metals_(and_how_many_O_each_has)": "Zn at 1.94 Å (5 O), Zn at 1.96 Å (4 O), Sn at 2.01 Å (6 O)", "Bader_charge_e": -1.31, "electron's_potential_energy_over_the_mean_at_O_eV": 0.69}, "hydrogen_is": "H on metal", "hydrogen": [{"nearest_O_Å": 2.64, "its_metals": "Zn at 1.78 Å (4 O), Sn at 1.93 Å (5 O)", "Bader_charge_e": -0.48}]}, "search": "36 relaxations at neighbouring places, 25 NEBs and 36 saddles", "hops": [{"hop": "from H on metal to a hydroxyl", "saddles_on_the_way": 1, "H_moves_Å": [2.03], "film's_change": {"furthest_move": "Zn by 0.22 Å"}, "saddle": {"its_unstable_mode_moves_most": "H", "hydrogen": [{"nearest_O_Å": 1.342, "next_O_Å": 2.52, "between_those_O_Å": 2.86, "nearest_O's_metals": "Sn at 2.04 Å (6 O), Sn at 2.06 Å (5 O), Zn at 2.26 Å (5 O)", "its_metals": "Sn at 2.08 Å (5 O)", "Bader_charge_e": 0.1}], "atoms_within_3.5_Å_of_the_moving_H_xyz": "H 0.00 0.00 0.00; O 0.27 -0.22 -1.30; Sn -1.78 -0.15 1.07; Zn -0.71 1.79 -1.63; O -2.22 1.02 -0.62; O -1.69 -1.88 -0.29; Zn 2.27 0.69 1.39; Sn -0.83 -1.77 -2.11; O 2.66 1.11 -0.54; Sn 2.19 -0.41 -1.95; Zn -0.15 2.21 2.35; O -1.30 -1.48 2.61; O 2.00 -0.97 2.46; O 0.96 2.85 -1.64; O 3.14 -1.39 -0.32", "imaginary_wavenumber_cm⁻¹": 1402}, "end": {"hydrogen_is": "a hydroxyl", "hydrogen": [{"nearest_O_Å": 0.983, "next_O_Å": 2.44, "between_those_O_Å": 2.75, "nearest_O's_metals": "Sn at 2.07 Å (6 O), Sn at 2.09 Å (5 O), Zn at 2.36 Å (5 O)", "Bader_charge_e": 0.57}], "trapped_electrons": {"of_the_highest_filled_level": "Sn with 5 O has 16% (and gains 0.78 e), Zn with 4 O has 14% (and gains 0.32 e)", "closest_of_those_metals": "Sn–Zn at 2.82 Å, against 3.21 in the perfect film"}}, "end_over_the_start_eV": {"r²SCAN": 1.18, "HSE06": 1.17, "DD-PBE0": 1.23, "HISS": 1.41, "HSE06, relaxed": 1.17}, "barrier_eV": {"r²SCAN": 1.72, "HSE06": 1.8, "DD-PBE0": 1.87, "HISS": 2.11, "HSE06, relaxed": 1.79}, "barrier's_range_across_methods": {"eV": 0.38, "percent_of_their_mean": 21}, "zero-point_change_eV": -0.1, "rates": {"100 °C": {"prefactor_THz": 4200.0, "log10_of_the_rate_per_second": {"r²SCAN": -7.6, "HSE06": -8.6, "DD-PBE0": -9.7, "HISS": -12.8, "HSE06, relaxed": -8.6}, "range_in_decades": 5.2, "H's_rate_over_D's": 4.9}, "250 °C": {"prefactor_THz": 970.0, "log10_of_the_rate_per_second": {"r²SCAN": -1.6, "HSE06": -2.3, "DD-PBE0": -3.0, "HISS": -5.3, "HSE06, relaxed": -2.3}, "range_in_decades": 3.7, "H's_rate_over_D's": 2.3}, "400 °C": {"prefactor_THz": 590.0, "log10_of_the_rate_per_second": {"r²SCAN": 1.9, "HSE06": 1.3, "DD-PBE0": 0.8, "HISS": -1.0, "HSE06, relaxed": 1.3}, "range_in_decades": 2.9, "H's_rate_over_D's": 1.9}}}, {"hop": "from H on metal to a hydroxyl", "saddles_on_the_way": 1, "H_moves_Å": [2.99], "film's_change": {"furthest_move": "Zn by 0.90 Å", "move_over_0.5_Å": "1 Zn", "bonds_broken": "1 Zn–O", "bonds_made": "1 Zn–O"}, "saddle": {"its_unstable_mode_moves_most": "H", "hydrogen": [{"nearest_O_Å": 1.315, "next_O_Å": 2.79, "between_those_O_Å": 3.67, "nearest_O's_metals": "Zn at 2.04 Å (5 O), Zn at 2.12 Å (4 O), Sn at 2.12 Å (5 O), Zn at 2.45 Å (5 O)", "its_metals": "Zn at 1.92 Å (4 O), Sn at 2.02 Å (5 O)", "Bader_charge_e": 0.04}], "atoms_within_3.5_Å_of_the_moving_H_xyz": "H 0.00 0.00 0.00; O -0.98 -0.24 -0.85; Zn 0.87 0.63 1.60; Sn -0.95 -1.60 0.79; Zn 0.42 0.30 -2.24; Zn -2.14 1.53 -0.87; O 0.70 2.60 0.75; O -1.80 -0.35 2.13; O 1.31 -1.54 -2.05; O -0.88 2.04 -2.17; O -0.66 -3.12 -0.70; O 2.00 1.50 -2.17; Zn 1.52 2.92 -0.92; O -2.44 2.24 0.88; Zn 3.29 -0.67 0.89", "imaginary_wavenumber_cm⁻¹": 1445}, "end": {"hydrogen_is": "a hydroxyl", "hydrogen": [{"nearest_O_Å": 0.977, "next_O_Å": 1.82, "between_those_O_Å": 2.61, "nearest_O's_metals": "Zn at 1.99 Å (4 O), Zn at 2.04 Å (5 O), Sn at 2.29 Å (5 O)", "Bader_charge_e": 0.59}], "trapped_electrons": {"of_the_highest_filled_level": "Sn with 5 O has 22% (and gains 0.84 e), Zn with 4 O has 15% (and gains 0.29 e)", "closest_of_those_metals": "Sn–Zn at 2.77 Å, against 3.21 in the perfect film"}}, "end_over_the_start_eV": {"r²SCAN": 0.55, "HSE06": 0.49, "DD-PBE0": 0.53, "HISS": 0.66, "HSE06, relaxed": 0.48}, "barrier_eV": {"r²SCAN": 1.81, "HSE06": 1.91, "DD-PBE0": 1.98, "HISS": 2.19, "HSE06, relaxed": 1.9}, "barrier's_range_across_methods": {"eV": 0.38, "percent_of_their_mean": 19}, "zero-point_change_eV": -0.09, "rates": {"100 °C": {"prefactor_THz": 4800.0, "log10_of_the_rate_per_second": {"r²SCAN": -8.8, "HSE06": -10.1, "DD-PBE0": -11.1, "HISS": -13.9, "HSE06, relaxed": -10.0}, "range_in_decades": 5.1, "H's_rate_over_D's": 6.1}, "250 °C": {"prefactor_THz": 950.0, "log10_of_the_rate_per_second": {"r²SCAN": -2.5, "HSE06": -3.4, "DD-PBE0": -4.1, "HISS": -6.1, "HSE06, relaxed": -3.3}, "range_in_decades": 3.6, "H's_rate_over_D's": 2.3}, "400 °C": {"prefactor_THz": 580.0, "log10_of_the_rate_per_second": {"r²SCAN": 1.2, "HSE06": 0.5, "DD-PBE0": -0.1, "HISS": -1.6, "HSE06, relaxed": 0.5}, "range_in_decades": 2.8, "H's_rate_over_D's": 1.9}}}, {"hop": "H moves among the metals", "saddles_on_the_way": 1, "H_moves_Å": [3.82], "film's_change": {"furthest_move": "Zn by 0.46 Å", "bonds_broken": "1 Zn–O"}, "saddle": {"its_unstable_mode_moves_most": "H", "hydrogen": [{"nearest_O_Å": 2.368, "its_metals": "Zn at 1.77 Å (4 O), Zn at 2.19 Å (4 O)", "Bader_charge_e": -0.44}], "atoms_within_3.5_Å_of_the_moving_H_xyz": "H 0.00 0.00 0.00; Zn 0.80 -1.31 0.89; Zn 1.27 1.72 0.49; O 1.27 0.38 1.96; O 2.32 0.03 -1.19; Zn -0.50 0.67 2.65; O -2.18 -0.04 1.75; O -0.63 1.23 -2.43; O -0.80 -2.70 0.51; O -2.68 -0.43 -1.08; Al 2.09 -1.77 -1.63; Zn -2.45 -1.82 0.91; Sn -2.99 1.11 0.32; Sn 1.30 1.00 -2.83; O 2.34 -2.35 0.11; O 1.76 2.49 -1.38; O 1.02 -1.03 -3.03; Sn -1.72 -0.35 -2.88", "imaginary_wavenumber_cm⁻¹": 200}, "end": {"hydrogen_is": "H on metal", "hydrogen": [{"nearest_O_Å": 2.397, "its_metals": "Zn at 1.67 Å (4 O), Al at 1.86 Å (5 O)", "Bader_charge_e": -0.58}]}, "end_over_the_start_eV": {"r²SCAN": 1.56, "HSE06": 1.54, "DD-PBE0": 1.54, "HISS": 1.53, "HSE06, relaxed": 1.53}, "barrier_eV": {"r²SCAN": 2.03, "HSE06": 2.05, "DD-PBE0": 2.06, "HISS": 2.12, "HSE06, relaxed": 2.05}, "barrier's_range_across_methods": {"eV": 0.09, "percent_of_their_mean": 4}, "zero-point_change_eV": -0.03, "rates": {"100 °C": {"prefactor_THz": 69.0, "log10_of_the_rate_per_second": {"r²SCAN": -13.6, "HSE06": -13.9, "DD-PBE0": -14.0, "HISS": -14.8, "HSE06, relaxed": -13.8}, "range_in_decades": 1.2, "H's_rate_over_D's": 1.5}, "250 °C": {"prefactor_THz": 62.0, "log10_of_the_rate_per_second": {"r²SCAN": -5.8, "HSE06": -6.0, "DD-PBE0": -6.1, "HISS": -6.6, "HSE06, relaxed": -5.9}, "range_in_decades": 0.9, "H's_rate_over_D's": 1.3}, "400 °C": {"prefactor_THz": 59.0, "log10_of_the_rate_per_second": {"r²SCAN": -1.4, "HSE06": -1.6, "DD-PBE0": -1.7, "HISS": -2.1, "HSE06, relaxed": -1.6}, "range_in_decades": 0.7, "H's_rate_over_D's": 1.2}}}]}], "note_on_the_runs": "A run of rough relaxations has up to four, with the time of all and the steps of the longest.", "run_times": ["rough r²SCAN relaxations of a search, in our DFT code, 9 runs (165 atoms): 396 to 734 s each on 4 vCPUs (AMD EPYC).", "rough r²SCAN bands, with their saddles and descents, in our DFT code, 25 runs (165 atoms): 212 to 3,434 s each on 4 vCPUs (AMD EPYC, Intel Xeon).", "r²SCAN saddle search and single point, in our DFT code, 3 runs (165 atoms): 260 to 434 s each on 8 vCPUs (Intel Xeon).", "single points in HSE06, DD-PBE0, HISS, with the search for lower states, in our DFT code, 6 runs (165 atoms): 38 to 96 s each on one H100.", "HSE06 saddle search and single point, in our DFT code, 3 runs (165 atoms): 26 to 33 s each on one H100.", "r²SCAN relaxation and single point, in our DFT code, 3 runs (165 atoms): 218 to 450 s each on 8 vCPUs (Intel Xeon).", "HSE06 relaxation and single point, in our DFT code, 3 runs (165 atoms): 23 to 35 s each on one H100.", "the whole cell's rough r²SCAN force constants, by finite differences, in our DFT code, 4 runs (165 atoms): 169 to 187 s each on one H100."]}